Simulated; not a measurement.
{"material": "I4/mmm WSi₂(101) on P2₁/m V₂O₅(001)", "family": "metals on semiconductors and insulators", "design": {"substrate": "V2O5", "film": "WSi2", "fit": 1}, "method": "One abrupt interface between two stoichiometric slabs in vacuum, at 0 K, with the film strained to the substrate. Indices are on the axes of each space group's standard setting. Each crystal was relaxed beforehand in r²SCAN+rVV10 in VASP. The learned potential PET-MAD ranked its faces and endings, and with D3 chose the arrangement, and but for magnetic metals and some other magnets set the film's thinning and inner displacements and each slab's far face, which DFT holds as they are. r²SCAN+rVV10 in our DFT code (PAW, 480 eV, dipole correction) relaxed up to 6 Å on each side of the interface, and the same atoms of each slab alone, for up to three pairs of endings. The values are those of the pair with the highest work of separation less the cost of its two cuts, which is the potential's less what the bare slabs gain in DFT. Band edges are those of the unstrained bulk crystals in HSE06, plus any spin–orbit shift from r²SCAN in VASP, lined up by the atoms' potentials in each slab's middle, and followed to the interface along any field there.", "check_against_measurements": {"summary": "The barriers were compared with published measurements on 249 pairs, whatever face was measured and with a pair's two barriers related by its measured gap, and were 0.45 eV off for electrons and 0.53 for holes (root mean square), with the largest misses on wide gaps. Their differences between two substrates under one metal beat predicting none, though for electrons only narrowly without the gaps of over 5 eV, but those between two metals on one substrate didn't: they were 0.44 eV off against 0.38, though 70% of those measured at 0.2 eV or more had the right sign. The works were compared with those of 62 pairs, mostly from liquid drops on ceramics or glass and then raised by 28% (the median by which the solid metals' calculated surface energies exceed their liquids' measured surface tensions), and were 0.76 J/m² too high on average, most of all on nitrides, SiC and diamond, and their differences were worse than predicting none (1.04 against 0.54 J/m²). The dipole is unchecked. Where two metals' barriers were calculated to differ by 0.65 eV or more, the measured difference was typically a third of that, so a ranking of metals is the calculation's, and may not hold in real contacts. The 25 electron barriers that were calculated at 0.6 eV or less, with 1.5 eV or more for holes, were 0.5 eV too low on average. About a fifth of the library was added after this comparison: most of its magnets, ordered alloys and semimetals, every crystal of over 24 atoms, and those with Pr, Nd or a noble gas. Eleven electron barriers with those metals, seven of them Cr's, were then 0.77 eV off, or 0.43 without Cr on BN, which was 2.2 eV too low. Three more were stopped unfinished.", "properties": {"electron barrier": {"bar": "missed, with an error in a change of substrate of 0.63 eV, against a bar of 0.40 and 1.31 for predicting no change", "least_change_taken_as_resolved": "0.65 eV"}, "hole barrier": {"bar": "missed, with an error in a change of substrate of 0.80 eV, against a bar of 0.40 and 1.71 for predicting no change", "least_change_taken_as_resolved": "0.8 eV"}}, "failed": {"a barrier's change between two metals on one substrate": "an error of 0.44 eV, against a bar of 0.40 and 0.38 for predicting no change", "work of separation": "an error in a change of 1.04 J/m², against a bar of 0.45 and 0.54 for predicting no change"}}, "known_limit": "Against measurements of liquid metals on crystals with a gap, this method's works of separation did worse than predicting no change. They are those of ideal, clean faces, and can be many times the measured ones, above all on diamond, SiC and nitrides.", "warnings": ["Nothing tests how far the two crystals would react in time, or whether this interface could be grown. Other faces, endings or oxygen contents can give very different values."], "caution": "Some of these results are doubtful; see the notes after them.", "substrate": {"formula": "V2O5", "space_group": "P2_1/m", "lattice_lengths_A": [6.248, 3.549, 6.996], "face": "(001)", "cells_in_the_ending": 1, "outer_planes_before_relaxing": "O, VO at 1.5 Å, O₂ at 2.2 Å, V at 2.8 Å", "on_the_relaxed_bare_face": "each element's outermost atom lies at a depth of 0.0 Å for O and 1.5 Å for V", "hse06_gap_eV": 2.83, "r2scan_rvv10_gap_without_spin_orbit_coupling_eV": 1.75, "spin_orbit_coupling_included": false, "bare_ionisation_energy_eV": 9.77, "bare_electron_affinity_eV": 6.94}, "film": {"formula": "WSi2", "space_group": "I4/mmm", "lattice_lengths_A": [3.204, 3.204, 7.795], "face": "(101)", "cells_in_the_ending": 1, "outer_planes_before_relaxing": "Si, W at 1.0 Å, Si at 2.0 Å, Si at 3.0 Å", "on_the_relaxed_bare_face": "each element's outermost atom lies at a depth of 0.0 Å for Si and 1.0 Å for W", "note": "The lattice lengths are the unstrained crystal's, and the bare levels the strained film's.", "bare_work_function_eV": 5.21}, "fit": "5 cells of WSi₂(101) on 3 of V₂O₅(001), with [1-3-1] along [100], in 66.5 Å² and 186 atoms; the film is strained by +3.1% and −4.4% in the plane and +0.4% along its normal", "values": {"electron_barrier_eV": 0.3, "hole_barrier_eV": 2.53, "work_of_separation_J_per_m2": 1.83, "shortest_distance_across_A": 1.65, "interface_dipole_eV": -2.03}, "standard_errors": {"electron_barrier_eV": 0.2, "hole_barrier_eV": 0.2, "interface_dipole_eV": 0.2}, "definitions": {"electron_barrier_eV": "The substrate's conduction edge less the Fermi level.", "hole_barrier_eV": "The Fermi level less the substrate's valence edge.", "work_of_separation_J_per_m2": "The energy to part the interface into two relaxed slabs, with the film still strained.", "shortest_distance_across_A": "The shortest distance between an atom of the substrate and one of the film.", "interface_dipole_eV": "How far joining raises the film's levels against the substrate's, from where a common vacuum level puts them.", "standard_errors": "Rough allowances for tied endings, a field in a slab, charge in r²SCAN's bands or a semimetal's gap on the k-mesh. They aren't statistical, and leave out the method's own error."}, "search": ["the learned potential PET-MAD, with D3's dispersion, relaxed 32 placings, and has a work of separation of 2.01 J/m² for this one", "V₂O₅ ends, before relaxing and in one cell of its face, in O, VO at 1.5 Å, O₂ at 2.2 Å, V at 2.8 Å", "WSi₂ ends, before relaxing and in one cell of its face, in Si, W at 1.0 Å, Si at 2.0 Å, Si at 3.0 Å"], "other_endings": [], "bonding": "shortest distance across 1.65 Å (Si–O, the film's atom first); contacts within 1.17 times their covalent radii and 0.7 Å of both atoms' shortest: Si–O 7.5 per nm² at 1.65–1.77 Å, W–O 4.5 per nm² at 2.14–2.18 Å", "structure": {"cell_A": [[0.0, 6.248, 0.0], [-10.647, 0.0, 0.0], [0.0, 0.0, 46.08]], "symbols": "O O V O O V O O V O O V O O O O V O O V O O V O O V O O O O V O O V O O V O O V O O O O V O O V O O V O O V O O O O V O O V O O V O O V O O O O V O O V O O V O O V O O O O V O O V O O V O O V O O O O V O O V O O V O O V O O O O V O O V O O V O O V O O Si W Si Si W Si Si W Si Si W Si Si W Si Si W Si Si W Si Si W Si Si W Si Si W Si Si W Si Si W Si Si W Si Si W Si Si W Si Si W Si Si W Si Si W Si Si W Si Si W Si", "substrate_atoms": 126, "positions_from_the_learned_potential_A": [[-4.43, 1.88, 6.77], [-4.44, 5.88, 8.15], [-4.43, 1.48, 8.27], [-6.21, 1.51, 8.88], [-4.44, 3.38, 9.01], [-4.44, 4.91, 9.57], [-6.21, 5.21, 10.03], [-4.44, 0.82, 10.51], [-6.21, 1.13, 10.96], [-6.21, 2.66, 11.48], [-4.44, 4.53, 11.66], [-6.21, 4.57, 12.26], [-6.21, 0.15, 12.39], [-4.44, 1.95, 13.76], [-6.21, 4.15, 13.77], [-4.44, 5.95, 15.14], [-4.44, 1.55, 15.28], [-6.21, 1.56, 15.88], [-4.44, 3.43, 16.04], [-4.44, 4.97, 16.57], [-6.21, 5.29, 17.04], [-4.44, 0.85, 17.48], [-6.21, 1.16, 17.95], [-6.21, 2.71, 18.48], [-4.44, 4.58, 18.64], [-6.21, 4.58, 19.24], [-6.21, 0.19, 19.38], [-4.44, 1.99, 20.75], [-6.21, 4.18, 20.76], [-4.45, 5.99, 22.16], [-4.42, 1.63, 22.26], [-6.22, 1.61, 22.87], [-4.4, 3.44, 23.0], [-4.46, 4.98, 23.51], [-6.28, 5.2, 24.04], [-4.46, 0.91, 24.52], [-6.21, 1.34, 24.82], [-6.23, 2.82, 25.51], [-4.44, 4.6, 25.5], [-6.23, 4.78, 26.0], [-6.23, 0.3, 26.25], [-5.87, 4.65, 27.83], [-0.88, 1.88, 6.77], [-0.89, 5.88, 8.15], [-0.89, 1.48, 8.27], [-2.66, 1.51, 8.88], [-0.89, 3.38, 9.01], [-0.89, 4.91, 9.57], [-2.66, 5.21, 10.03], [-0.89, 0.82, 10.51], [-2.67, 1.13, 10.96], [-2.66, 2.66, 11.48], [-0.89, 4.53, 11.66], [-2.66, 4.57, 12.26], [-2.66, 0.15, 12.39], [-0.89, 1.95, 13.76], [-2.66, 4.15, 13.77], [-0.89, 5.95, 15.14], [-0.89, 1.55, 15.28], [-2.66, 1.56, 15.88], [-0.89, 3.43, 16.04], [-0.89, 4.97, 16.57], [-2.66, 5.29, 17.04], [-0.89, 0.85, 17.48], [-2.66, 1.16, 17.95], [-2.66, 2.71, 18.48], [-0.89, 4.58, 18.64], [-2.66, 4.58, 19.24], [-2.66, 0.19, 19.38], [-0.89, 1.99, 20.75], [-2.66, 4.18, 20.76], [-0.82, 5.98, 22.24], [-0.87, 1.65, 22.27], [-2.62, 1.55, 22.94], [-0.87, 3.45, 23.07], [-0.86, 4.99, 23.6], [-2.66, 5.28, 24.07], [-0.86, 0.82, 24.71], [-2.67, 1.05, 24.91], [-2.66, 2.63, 25.58], [-0.92, 4.61, 25.62], [-2.69, 4.37, 25.94], [-2.8, 0.11, 26.57], [-2.83, 4.22, 27.77], [-7.98, 1.88, 6.77], [-7.99, 5.88, 8.15], [-7.98, 1.48, 8.27], [-9.76, 1.51, 8.88], [-7.99, 3.38, 9.01], [-7.99, 4.91, 9.57], [-9.76, 5.21, 10.03], [-7.99, 0.82, 10.51], [-9.76, 1.13, 10.96], [-9.76, 2.66, 11.48], [-7.99, 4.53, 11.66], [-9.76, 4.57, 12.26], [-9.76, 0.15, 12.39], [-7.99, 1.95, 13.76], [-9.76, 4.15, 13.77], [-7.99, 5.95, 15.14], [-7.99, 1.55, 15.28], [-9.76, 1.56, 15.88], [-7.99, 3.43, 16.04], [-7.99, 4.97, 16.57], [-9.76, 5.29, 17.04], [-7.99, 0.85, 17.48], [-9.76, 1.16, 17.95], [-9.76, 2.71, 18.48], [-7.99, 4.58, 18.64], [-9.76, 4.58, 19.24], [-9.76, 0.19, 19.38], [-7.99, 1.99, 20.75], [-9.76, 4.18, 20.76], [-8.03, 5.99, 22.02], [-8.02, 1.74, 22.29], [-9.78, 1.57, 22.93], [-8.04, 3.49, 23.02], [-8.0, 5.11, 23.39], [-9.69, 5.24, 24.21], [-7.97, 0.8, 24.46], [-9.73, 1.07, 24.97], [-9.7, 2.68, 25.48], [-7.98, 4.52, 26.14], [-9.75, 4.39, 26.05], [-9.61, 0.22, 26.69], [-10.32, 3.71, 27.76], [-8.05, 1.11, 39.31], [-9.92, 5.93, 38.38], [-9.64, 2.0, 37.47], [-7.22, 1.81, 36.49], [-9.06, 0.39, 35.45], [-8.77, 2.71, 34.48], [-10.59, 1.27, 33.5], [-8.16, 1.09, 32.53], [-10.0, 5.92, 31.5], [-9.7, 1.98, 30.51], [-9.42, 4.31, 29.61], [-9.26, 0.42, 28.36], [-10.18, 3.61, 39.31], [-1.4, 2.18, 38.38], [-1.12, 4.5, 37.47], [-9.35, 4.31, 36.49], [-0.54, 2.89, 35.45], [-0.25, 5.21, 34.48], [-2.07, 3.77, 33.5], [-10.3, 3.6, 32.51], [-1.52, 2.17, 31.51], [-1.19, 4.47, 30.52], [-0.91, 0.54, 29.65], [-0.64, 2.73, 28.69], [-3.79, 2.36, 39.31], [-5.66, 0.94, 38.38], [-5.38, 3.25, 37.47], [-2.96, 3.06, 36.49], [-4.8, 1.64, 35.45], [-4.51, 3.96, 34.48], [-6.33, 2.52, 33.51], [-3.91, 2.35, 32.53], [-5.74, 0.9, 31.51], [-5.44, 3.2, 30.54], [-5.15, 5.53, 29.6], [-4.93, 1.59, 28.64], [-1.66, 6.11, 39.31], [-3.53, 4.68, 38.38], [-3.25, 0.75, 37.47], [-0.83, 0.56, 36.49], [-2.67, 5.39, 35.45], [-2.38, 1.46, 34.48], [-4.19, 0.01, 33.5], [-1.78, 6.09, 32.53], [-3.6, 4.66, 31.45], [-3.34, 0.75, 30.51], [-3.03, 3.05, 29.54], [-2.82, 5.93, 28.2], [-5.92, 4.86, 39.31], [-7.79, 3.43, 38.38], [-7.51, 5.75, 37.47], [-5.09, 5.56, 36.49], [-6.93, 4.14, 35.45], [-6.64, 0.21, 34.48], [-8.46, 5.02, 33.5], [-6.04, 4.84, 32.52], [-7.88, 3.39, 31.5], [-7.57, 5.68, 30.52], [-7.29, 1.73, 29.62], [-7.1, 3.95, 28.72]], "relaxed_positions_A": [[-4.43, 1.88, 6.77], [-4.44, 5.88, 8.15], [-4.43, 1.48, 8.27], [-6.21, 1.51, 8.88], [-4.44, 3.38, 9.01], [-4.44, 4.91, 9.57], [-6.21, 5.21, 10.03], [-4.44, 0.82, 10.51], [-6.21, 1.13, 10.96], [-6.21, 2.66, 11.48], [-4.44, 4.53, 11.66], [-6.21, 4.57, 12.26], [-6.21, 0.15, 12.39], [-4.44, 1.95, 13.76], [-6.21, 4.15, 13.77], [-4.44, 5.95, 15.14], [-4.44, 1.55, 15.28], [-6.21, 1.56, 15.88], [-4.44, 3.43, 16.04], [-4.44, 4.97, 16.57], [-6.21, 5.29, 17.04], [-4.44, 0.85, 17.48], [-6.21, 1.16, 17.95], [-6.21, 2.71, 18.48], [-4.44, 4.58, 18.64], [-6.21, 4.58, 19.24], [-6.21, 0.19, 19.38], [-4.44, 1.99, 20.75], [-6.21, 4.18, 20.76], [-4.44, 5.99, 22.15], [-4.42, 1.64, 22.27], [-6.22, 1.59, 22.86], [-4.41, 3.44, 22.98], [-4.44, 4.99, 23.51], [-6.27, 5.22, 24.06], [-4.44, 0.87, 24.49], [-6.2, 1.3, 24.85], [-6.21, 2.79, 25.53], [-4.43, 4.59, 25.49], [-6.2, 4.74, 26.01], [-6.18, 0.27, 26.28], [-5.93, 4.63, 27.82], [-0.88, 1.88, 6.77], [-0.89, 5.88, 8.15], [-0.89, 1.48, 8.27], [-2.66, 1.51, 8.88], [-0.89, 3.38, 9.01], [-0.89, 4.91, 9.57], [-2.66, 5.21, 10.03], [-0.89, 0.82, 10.51], [-2.67, 1.13, 10.96], [-2.66, 2.66, 11.48], [-0.89, 4.53, 11.66], [-2.66, 4.57, 12.26], [-2.66, 0.15, 12.39], [-0.89, 1.95, 13.76], [-2.66, 4.15, 13.77], [-0.89, 5.95, 15.14], [-0.89, 1.55, 15.28], [-2.66, 1.56, 15.88], [-0.89, 3.43, 16.04], [-0.89, 4.97, 16.57], [-2.66, 5.29, 17.04], [-0.89, 0.85, 17.48], [-2.66, 1.16, 17.95], [-2.66, 2.71, 18.48], [-0.89, 4.58, 18.64], [-2.66, 4.58, 19.24], [-2.66, 0.19, 19.38], [-0.89, 1.99, 20.75], [-2.66, 4.18, 20.76], [-0.81, 6.0, 22.25], [-0.87, 1.66, 22.28], [-2.62, 1.56, 22.93], [-0.84, 3.46, 23.04], [-0.85, 5.0, 23.6], [-2.65, 5.25, 24.07], [-0.87, 0.81, 24.67], [-2.67, 1.07, 24.92], [-2.65, 2.63, 25.56], [-0.9, 4.59, 25.61], [-2.68, 4.39, 25.96], [-2.79, 0.09, 26.56], [-2.81, 4.23, 27.79], [-7.98, 1.88, 6.77], [-7.99, 5.88, 8.15], [-7.98, 1.48, 8.27], [-9.76, 1.51, 8.88], [-7.99, 3.38, 9.01], [-7.99, 4.91, 9.57], [-9.76, 5.21, 10.03], [-7.99, 0.82, 10.51], [-9.76, 1.13, 10.96], [-9.76, 2.66, 11.48], [-7.99, 4.53, 11.66], [-9.76, 4.57, 12.26], [-9.76, 0.15, 12.39], [-7.99, 1.95, 13.76], [-9.76, 4.15, 13.77], [-7.99, 5.95, 15.14], [-7.99, 1.55, 15.28], [-9.76, 1.56, 15.88], [-7.99, 3.43, 16.04], [-7.99, 4.97, 16.57], [-9.76, 5.29, 17.04], [-7.99, 0.85, 17.48], [-9.76, 1.16, 17.95], [-9.76, 2.71, 18.48], [-7.99, 4.58, 18.64], [-9.76, 4.58, 19.24], [-9.76, 0.19, 19.38], [-7.99, 1.99, 20.75], [-9.76, 4.18, 20.76], [-8.04, 5.99, 22.08], [-8.0, 1.74, 22.29], [-9.77, 1.57, 22.94], [-8.03, 3.49, 23.01], [-8.0, 5.1, 23.45], [-9.69, 5.25, 24.26], [-7.97, 0.82, 24.49], [-9.73, 1.12, 24.95], [-9.71, 2.68, 25.5], [-7.97, 4.54, 26.04], [-9.76, 4.43, 26.16], [-9.64, 0.2, 26.66], [-10.42, 3.66, 27.76], [-8.05, 1.09, 39.34], [-9.93, 5.92, 38.41], [-9.65, 1.98, 37.49], [-7.22, 1.8, 36.52], [-9.07, 0.37, 35.47], [-8.78, 2.69, 34.51], [-10.6, 1.26, 33.52], [-8.17, 1.07, 32.56], [-10.0, 5.9, 31.5], [-9.72, 1.95, 30.53], [-9.46, 4.3, 29.6], [-9.38, 0.39, 28.35], [-10.18, 3.59, 39.34], [-1.41, 2.17, 38.41], [-1.13, 4.48, 37.49], [-9.35, 4.3, 36.52], [-0.55, 2.87, 35.47], [-0.26, 5.19, 34.51], [-2.08, 3.75, 33.52], [-10.31, 3.58, 32.54], [-1.52, 2.16, 31.53], [-1.21, 4.44, 30.56], [-0.97, 0.51, 29.7], [-0.66, 2.69, 28.75], [-3.79, 2.34, 39.34], [-5.67, 0.92, 38.41], [-5.39, 3.23, 37.49], [-2.97, 3.05, 36.52], [-4.81, 1.62, 35.47], [-4.52, 3.94, 34.51], [-6.34, 2.5, 33.53], [-3.92, 2.33, 32.55], [-5.76, 0.89, 31.53], [-5.47, 3.19, 30.56], [-5.19, 5.5, 29.63], [-4.99, 1.58, 28.64], [-1.66, 6.09, 39.34], [-3.54, 4.67, 38.41], [-3.26, 0.73, 37.49], [-0.84, 0.55, 36.52], [-2.68, 5.37, 35.47], [-2.39, 1.44, 34.51], [-4.21, -0.0, 33.52], [-1.79, 6.08, 32.55], [-3.62, 4.65, 31.46], [-3.38, 0.73, 30.57], [-3.06, 3.03, 29.58], [-2.85, 5.94, 28.21], [-5.92, 4.84, 39.34], [-7.8, 3.42, 38.41], [-7.52, 5.73, 37.49], [-5.09, 5.55, 36.52], [-6.94, 4.12, 35.47], [-6.65, 0.19, 34.51], [-8.46, 5.0, 33.52], [-6.05, 4.82, 32.54], [-7.9, 3.38, 31.52], [-7.58, 5.66, 30.54], [-7.33, 1.71, 29.64], [-7.13, 3.93, 28.77]], "largest_force_eV_per_A": 0.065}, "notes_on_the_results": {"warnings": ["The Fermi level has reached r²SCAN's own conduction band, whose carriers hold it back, so the barriers are less sure. The edges are read just behind the relaxed atoms."]}, "run_times": ["structure search with the learned potential PET-MAD and D3 (186 atoms): 465 s on 16 vCPUs (AMD EPYC).", "r²SCAN+rVV10 potentials and edges of a bulk crystal in our DFT code (14 atoms): 6 s on 16 vCPUs (AMD EPYC).", "HSE06 band edges of a bulk crystal in our DFT code (14 atoms): 11 s on 16 vCPUs (AMD EPYC).", "r²SCAN+rVV10 relaxation of a slab in our DFT code, 3 runs (60 to 186 atoms): 68 to 818 s each on 16 vCPUs (AMD EPYC, Intel Xeon).", "r²SCAN+rVV10 single point of a slab in our DFT code (186 atoms): 246 s on 60 vCPUs (Intel Xeon).", "r²SCAN+rVV10 single point of a slab in our DFT code, 2 runs (60 to 126 atoms): 41 to 230 s each on 16 vCPUs (AMD EPYC, Intel Xeon)."]}